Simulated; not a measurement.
{"formula": "V7Te12", "space_group": "C2/m", "property": "magnetic ground state among collinear orders", "method": {"name": "r²SCAN+rVV10", "program": "dft", "known_error": "On metals of V to Ni other than oxides and halides in our tests, it told rightly whether a magnet has a net moment or is an antiferromagnet in 82 of 96, made strong magnets' net moments 14% too large on average, and gave moments to 13 of 22 that have no magnetic order. Its competing phases and elements may have used any of our builds. Put on one zero, their energies agreed within 0.13 meV per atom in nine of ten, but about one magnetic run in fifty ended in another state."}, "notes": ["The moments are spins alone, and a site's is that within a sphere whose radius is about 0.4 of its atom's shortest bond.", "A label such as V1 counts that element's sites, in the structure's order.", "The values with spin–orbit coupling rest on a further run, with no atom moved and the spins started along c. All the others leave it out.", "Plain r²SCAN's moments in the antiferromagnetic metals that we tested were about right where the measured ones are large, but 1 to 2 μB too high where those are about 2 μB or less. Plain r²SCAN also gives moments, small or large, to many metals that have no magnetic order.", "r²SCAN's large moments on V made several metals' volumes over 5% too large in our tests."], "caution": "Some of these results are doubtful; see the notes after them.", "values": {"magnetic_order": "antiferromagnetic", "kind_of_order_is_decided_in_this_method": true, "net_moment_μB_per_formula_unit": 0.0, "site_moments_μB": {"V1": [1.95, -1.95], "V2": [1.41, -1.41], "V3": [1.67, -1.67], "Te1": [0.16, -0.16], "Te2": [0.14, -0.14], "Te3": [0.06, -0.06], "Te4": [0.06, -0.06]}, "with_spin_orbit": {"sizes_of_spin_moments_μB": {"V": {"from": 1.43, "to": 1.96}, "Te": {"from": 0.06, "to": 0.16}}}, "without_it_on_the_same_k_points": {"sizes_of_spin_moments_μB": {"V": {"from": 1.42, "to": 1.95}, "Te": {"from": 0.06, "to": 0.16}}}, "list_of_orders": [{"order": "the ground state's order (spins opposed in none of the V1–V2 pairs at 3.24 Å, none of the V3–V3 pairs at 3.73 Å, all of the V2–V3 pairs at 3.75 Å, none at 3.76 Å, all of the V3–V3 pairs at 3.77 Å, 1/3 of the V1–V3 pairs at 5.01 Å, half of the V3–V3 pairs at 7.02 Å and none of the V2–V3 pairs at 7.08 Å)", "energy_meV_per_magnetic_atom": -18.2}, {"order": "spins opposed in none of the V1–V2 pairs at 3.24 Å, all of the V3–V3 pairs at 3.73 Å, none of the V2–V3 pairs at 3.75 Å, half at 3.76 Å, half of the V3–V3 pairs at 3.77 Å, 1/3 of the V1–V3 pairs at 5.01 Å, 1/4 of the V3–V3 pairs at 7.02 Å and half of the V2–V3 pairs at 7.08 Å", "energy_meV_per_magnetic_atom": -15.7}, {"order": "spins opposed in none of the V1–V2 pairs at 3.24 Å, none of the V3–V3 pairs at 3.73 Å, all of the V2–V3 pairs at 3.75 Å, none at 3.76 Å, all of the V3–V3 pairs at 3.77 Å, 1/3 of the V1–V3 pairs at 5.01 Å, half of the V3–V3 pairs at 7.02 Å and all of the V2–V3 pairs at 7.08 Å", "energy_meV_per_magnetic_atom": -14.1}, {"order": "spins opposed in all of the V1–V2 pairs at 3.24 Å, none of the V3–V3 pairs at 3.73 Å, all of the V2–V3 pairs at 3.75 Å, none at 3.76 Å, all of the V3–V3 pairs at 3.77 Å, 2/3 of the V1–V3 pairs at 5.01 Å, half of the V3–V3 pairs at 7.02 Å and none of the V2–V3 pairs at 7.08 Å", "energy_meV_per_magnetic_atom": -2.0}, {"order": "parallel spins", "energy_meV_per_magnetic_atom": 0}]}, "structure": {"cell": {"a": 6.421, "b": 11.189, "c": 13.471, "beta": 99.21}, "sites": [["V", "2a", 0, 0, 0], ["V", "4i", 0.0785, 0, 0.2471], ["V", "8j", 0.0811, 0.3373, 0.249], ["Te", "4i", 0.2063, 0, 0.6233], ["Te", "4i", 0.2985, 0, 0.8798], ["Te", "8j", 0.2035, 0.1695, 0.1227], ["Te", "8j", 0.2139, 0.3338, 0.6251]], "relaxed_in": "r²SCAN+rVV10", "starting_structure": "a guess, made by putting other elements into a known structure and scaling its cell"}, "ground_state": {"method": "r²SCAN+rVV10", "program": "dft", "energy_above_hull_meV_per_atom": 135}, "notes_on_the_results": {"notes": ["By their coarse meshes of k-points, the list's energies can be several meV off.", "Spins are parallel out to 3.70 Å, and opposed in all of the V3–V3 pairs at 3.76 Å and in all of the V2–V3 pairs at 3.77 Å. The spins form (010) layers 2.0 Å apart, three up and three down.", "This is the lowest state found from 39 collinear starts. The list's distances and energies, per V, are from rougher runs with fewer k-points, on the structure relaxed from parallel spins. With the two compared states relaxed and with the full k-points, this state lies 31 meV per V below parallel spins. The list leaves out further states, from −5.5 up."]}}